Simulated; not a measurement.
{"formula": "Y2Pt4InSn3", "space_group": "P-4m2", "property": "orbital make-up of the electronic states", "method": {"name": "r²SCAN, with Löwdin's projections of the states", "program": "our DFT code", "known_error": "In our tests on 61 crystals, our DFT code and VASP agreed within 0.05 eV on a centre and 1 point on a share nine times in ten, but another choice of orbitals often changes a share by 10 to 60% of itself, and typically moves a centre by 0.1 eV, or by 0.3 for an early metal's d and 0.7 for a metal's p."}, "notes": ["Our DFT code projects the states on free atoms' orbitals, made orthogonal by Löwdin's method, and our own script averages over energy, so counts and shares are approximate.", "A shell's centre is the mean energy of the middle 80% of its filled states, over all its element's atoms, and its marks are the means around their 10% and 90% points. Its count includes its share of the bonds, so a formally empty shell has one too.", "Energies are from the Fermi level, and states are counted down to −12 eV, or −17 for Y 4d, In 5s, In 5p, Sn 5s and Sn 5p. A shell may have gaps between its marks, so its centre is a mean and needn't be a level. Weight in a distant band can pull a mark far out, and the centre too.", "Densities of states are of both spins, and are converged to about 5%, except beside narrow peaks and in dips. Those at the Fermi level are averaged over about 0.1 eV, so beside a steep edge they take in its tail.", "The rest of the states lies in shells that aren't named, such as most elements' outer s, or in no orbital, as between the atoms. Most metals' empty p shells aren't projected on, so their neighbours' counts and shares take in part of that weight.", "The d shell of Y is wide enough to take in part of the neighbours' states, so its weight in the filled states and at the Fermi level can be too high.", "These states are calculated without spin–orbit coupling, which would split In 5p, Pt 5d and Sn 5p."], "structure": {"cell": {"a": 4.449, "c": 10.956}, "sites": [["Y", "2g", 0, 0.5, 0.24], ["Pt", "1a", 0, 0, 0], ["Pt", "1b", 0.5, 0.5, 0], ["Pt", "2g", 0, 0.5, 0.6377], ["In", "1c", 0.5, 0.5, 0.5], ["Sn", "1d", 0, 0, 0.5], ["Sn", "2g", 0, 0.5, 0.87]], "relaxed_in": "r²SCAN", "starting_structure": "a guess, made by putting other elements into a known structure and scaling its cell"}, "values": {"filled_shells": {"Y 4d": {"electrons_per_atom": 1.9, "centre_eV": -2.36, "lower_mark_eV": -6.8, "upper_mark_eV": -0.3}, "Pt 5d": {"electrons_per_atom": 9.1, "centre_eV": -3.6, "lower_mark_eV": -5.2, "upper_mark_eV": -1.9}, "In 5s": {"electrons_per_atom": 1.1, "centre_eV": -6.32, "lower_mark_eV": -9.6, "upper_mark_eV": -1.8}, "In 5p": {"electrons_per_atom": 2.2, "centre_eV": -3.64, "lower_mark_eV": -8.6, "upper_mark_eV": -0.6}, "Sn 5s": {"electrons_per_atom": 1.3, "centre_eV": -8.31, "lower_mark_eV": -10.0, "upper_mark_eV": -2.8}, "Sn 5p": {"electrons_per_atom": 2.8, "centre_eV": -3.7, "lower_mark_eV": -6.3, "upper_mark_eV": -0.7}}, "states_at_the_fermi_level_per_eV_per_atom": 0.48, "mean_states_per_eV_per_atom_in_ranges_from_the_fermi_level": {"−1.5 to 0 eV": 0.51, "−0.3 to 0 eV": 0.46, "0 to 0.3 eV": 0.49, "0 to 1.5 eV": 0.39}, "shares_at_the_fermi_level_percent": {"Y 4d": 32, "Pt 5d": 26, "Sn 5p": 23, "In 5p": 7, "Sn 5s": 2, "In 5s": 1, "the rest": 8}, "states_at_the_fermi_level_per_eV_per_atom_of_its_element": {"Y 4d": 0.77, "Pt 5d": 0.31, "In 5s": 0.041, "In 5p": 0.34, "Sn 5s": 0.037, "Sn 5p": 0.37}}, "ground_state": {"method": "r²SCAN", "program": "our DFT code", "energy_above_hull_meV_per_atom": 119, "magnetic_order": "none"}, "notes_on_the_results": {"notes": ["Within 1.5 eV of the Fermi level the density of states, per eV and atom and averaged over about 0.1 eV, is highest (0.70) at −0.65 eV. Within 1.5 eV of the Fermi level it is lowest (0.29) at +0.75 eV."]}, "run_times": {"this_property": ["Our DFT code, r²SCAN single point with density of states (10 atoms, 256 k-points, 1,350-point k-mesh for the density of states): 39 s on 16 vCPUs (AMD EPYC)."]}}